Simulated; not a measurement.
{"step": "AlHF* → AlF* + H*", "face": "Pt(111)", "method": "r²SCAN+rVV10 single points in two plane-wave PAW programs, our DFT code and VASP 6.6.1 (at 600 eV, mostly on its GW or hard potentials, with real-space projectors and from a rough start in RPBE), on a saddle and the minima on its two sides, as rev-vdW-DF2 made them from a learned potential's path. They share the slab of 76 atoms, the k-mesh and the smearing. Both values are without spin, so that they can be compared. rev-vdW-DF2 found no moment at the saddle, though r²SCAN may have a lower, magnetic state. The minima needn't be the lowest states of the reactants and products, and a star marks what is adsorbed. This tests the programs, and says nothing of the functional's own error.", "bonded": {"before": "Al to 3 Pt", "top": "Al to 3 Pt", "after": "Al to 3 Pt; H to 1 Pt"}, "top_above_the_minimum_before_it_eV": {"our DFT code": 0.074, "VASP": 0.076, "difference": "0.002 eV, of values near zero"}, "top_above_the_minimum_after_it_eV": {"our DFT code": 1.59, "VASP": 1.586, "difference": "0.004 eV, 0.3% of their mean size"}, "run_times": ["r²SCAN+rVV10 single point on a slab in our DFT code, with a search for lower electronic states, 3 runs (79 atoms): 232 to 376 s each on 16 vCPUs (AMD EPYC, Intel Xeon)."]}